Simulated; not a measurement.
{"property": "energy of slip along a plane", "host": "WSi2", "host_structure": "C11b", "slip": "slip by [1 0 0] on (0 1 1)", "condition": "−2% of biaxial strain", "series": ["The slip by [1 0 0] on (0 1 1) in C11b WSi2, by biaxial strain"], "definition": "It's the generalised stacking-fault energy: the excess over the perfect crystal, for each unit of area, as the crystal above a plane slips on that below. Its highest value is the unstable fault energy, and isn't a dislocation's Peierls barrier. On the straight path the atoms and the cell relax only along the normal. Its second half mirrors its first. On the free path they also relax sideways, at right angles to the vector. No atom relaxes along the vector, and the plane keeps its smallest cell, so a lower route may exist. Where the plane has unlike gaps between its layers of atoms, the curve is for one of them, which the structure shows. The strain lies in the fault's plane, and the crystal is free along the normal.", "method": "r²SCAN, with plane waves and PAW, in a leaning periodic cell of 21 atoms with no vacuum, and one slip plane in its 21 Å. The learned potential PET-MAD mapped 121 shifts, up to 1.1 Å to either side of the straight path, in the unstrained neutral crystal, in each of 2 gaps between atomic planes, and chose the gap. Its lowest route gave the free path's starts. The plane waves faded out smoothly about a cutoff of 330 eV, with Gaussian smearing of 0.2 eV, and energies are taken to zero width. It was relaxed on 11×8×2 (generalised) k-points, and its energy is on 18×13×2. The DFT code's search for lower electronic states ran on each final structure, and included magnetic ones. PBEsol, RPBE and LDA repeated the highest points as single points on r²SCAN's structures, at 330, 330 and 330 eV. The structures were scaled by 0.999 for PBEsol, 1.011 for RPBE and 0.993 for LDA, which brings the pure host to that functional's own volume. There is no spin–orbit coupling, and no vibration or temperature. Neighbours are listed out to 3.15 Å, or to 1.22 times the nearest one's distance if that is more.", "known_errors": "The energy of slip hasn't been checked against measurements. Cells half as long again moved six curves' tops by 0.3% on average. A search on a wider grid, with about four times the points, found no lower unbroken path for any of 20 curves drawn at random. The effect of strain or of carriers hasn't been checked against measurements.", "geometry_r2SCAN": {"vector_in_the_printed_cells_ang": [-3.147, 0.0, 0.0], "its_length_ang": 3.147, "gap_between_the_atomic_planes_ang": 0.987}, "straight_path": {"highest_energy_mJ_per_m2": {"r2SCAN": 2274, "PBEsol": 2288, "RPBE": 2031, "LDA": 2288}, "agreement": "The methods agree on the sign. They span 257, or 12% of their mean size.", "its_share_of_the_vector": 0.5, "steepest_slope_r2SCAN_GPa": 26.11, "curve_r2SCAN": {"share_of_the_vector": [0.083, 0.167, 0.25, 0.333, 0.417, 0.5], "energy_mJ_per_m2": [323, 981, 1591, 1995, 2204, 2274], "restoring_stress_GPa": [21.94, 25.45, 19.81, 10.87, 5.09, 0.03], "expansion_along_the_normal_ang": [0.03, 0.11, 0.2, 0.32, 0.41, 0.44], "shortest_distance_across_the_plane_ang": ["Si–Si 2.46", "Si–Si 2.42", "Si–Si 2.41", "Si–Si 2.41", "Si–Si 2.40", "Si–Si 2.40"]}, "at_the_highest_point_r2SCAN": {"on_the_coarser_mesh_mJ_per_m2": 2269, "nearest_inequivalent_atoms": [{"element": "W", "height_ang": -4.73, "neighbours_ang": "1 Si at 2.561, 2 Si at 2.567, 1 Si at 2.577, 2 Si at 2.583, 2 Si at 2.589, 2 Si at 2.639", "bader_charge_e": 0.05}, {"element": "Si", "height_ang": -3.7, "neighbours_ang": "2 W at 2.544, 1 Si at 2.554, 1 W at 2.577, 2 W at 2.583, 2 Si at 2.589, 2 Si at 2.624, 1 Si at 3.136", "bader_charge_e": 0.01}, {"element": "Si", "height_ang": -2.69, "neighbours_ang": "2 Si at 2.526, 1 W at 2.530, 2 W at 2.536, 1 Si at 2.554, 2 Si at 2.589, 2 W at 2.639", "bader_charge_e": 0.01}, {"element": "W", "height_ang": -1.78, "neighbours_ang": "1 Si at 2.530, 2 Si at 2.536, 2 Si at 2.544, 1 Si at 2.559, 2 Si at 2.565, 1 Si at 2.649", "bader_charge_e": 0.08}, {"element": "Si", "height_ang": -0.8, "neighbours_ang": "1 Si at 2.404, 2 Si at 2.526, 1 W at 2.559, 2 W at 2.565, 1 W at 2.649, 1 Si at 3.136", "bader_charge_e": -0.12}], "cell_ang": [[3.147, 0.0, 0.0], [1.574, 4.135, 0.0], [-1.574, -0.122, 21.426]], "atoms_ang": ["Si 1.574 0.574 0.425", "W 1.574 2.936 1.423", "Si 3.147 1.164 2.439", "Si 3.147 3.510 3.427", "W 1.574 1.738 4.414", "Si 1.574 4.100 5.442", "Si 3.147 2.311 6.454", "W 1.574 0.539 7.357", "Si 1.574 2.901 8.340", "Si 1.574 1.112 9.944", "W 1.574 3.475 10.926", "Si 0.000 1.703 11.830", "Si 3.147 4.048 12.842", "W 1.574 2.276 13.870", "Si 0.000 0.504 14.857", "Si 0.000 2.849 15.845", "W 1.574 1.077 16.861", "Si 1.574 3.440 17.859", "Si 0.000 1.650 18.849", "W 3.147 4.013 19.855", "Si 1.574 2.241 20.861"]}}, "free_path": "It leapt 1.4 Å sideways between two points, past a ridge that wasn't calculated, so it gives no barrier.", "perfect_crystal_r2SCAN": {"space_group": "I4/mmm (139)", "unstrained_cell_to_which_the_indices_refer": {"a_ang": 3.211, "b_ang": 3.211, "c_ang": 7.804, "alpha": 90.0, "beta": 90.0, "gamma": 90.0}, "bulk_modulus_at_fixed_shape_and_sites_GPa": 237, "stress_xx_yy_zz_GPa_tension_positive": [-10.7, -13.7, 0.0], "atoms": [{"element": "Si", "neighbours_ang": "1 Si at 2.545, 1 W at 2.568, 2 W at 2.574, 2 Si at 2.579, 2 W at 2.603, 2 Si at 2.620", "bader_charge_e": -0.02}, {"element": "W", "neighbours_ang": "2 Si at 2.568, 4 Si at 2.574, 4 Si at 2.603", "bader_charge_e": 0.03}]}, "run_times": ["r²SCAN relaxation of the perfect crystal, in the DFT code (3 atoms): 45 s on 8 vCPUs (AMD EPYC).", "a search of paths of slip on the learned potential PET-MAD (12 atoms): 66 s on 16 vCPUs (AMD EPYC).", "r²SCAN single points of the perfect crystal, in the DFT code (21 atoms): 385 s on 8 vCPUs (Intel Xeon).", "r²SCAN relaxations and single points along a slip, in the DFT code, 3 runs (21 atoms): 648 to 3,877 s each on 16 vCPUs (AMD EPYC, Intel Xeon).", "PBEsol search for the perfect crystal's volume, in the DFT code (3 atoms): 11 s on 8 vCPUs (AMD EPYC).", "PBEsol single points on r²SCAN's structures, in the DFT code (21 atoms): 207 s on 16 vCPUs (AMD EPYC).", "RPBE search for the perfect crystal's volume, in the DFT code (3 atoms): 21 s on 8 vCPUs (AMD EPYC).", "RPBE single points on r²SCAN's structures, in the DFT code (21 atoms): 221 s on 16 vCPUs (AMD EPYC).", "LDA search for the perfect crystal's volume, in the DFT code (3 atoms): 15 s on 8 vCPUs (AMD EPYC).", "LDA single points on r²SCAN's structures, in the DFT code (21 atoms): 249 s on 16 vCPUs (Intel Xeon)."]}